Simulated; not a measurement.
{"material": "Pm-3m MgAg(110) on F-43m GaP(110)", "family": "metals on semiconductors and insulators", "design": {"substrate": "GaP", "film": "MgAg", "fit": 1}, "method": "One abrupt interface between two stoichiometric slabs in vacuum, at 0 K, with the film strained to the substrate. Indices are on the axes of each space group's standard setting. Each crystal was relaxed beforehand in r²SCAN+rVV10 in VASP. The learned potential PET-MAD ranked its faces and endings, and with D3 chose the arrangement, and but for magnetic metals and some other magnets set the film's thinning and inner displacements and each slab's far face, which DFT holds as they are. r²SCAN+rVV10 in our DFT code (PAW, 480 eV, dipole correction) relaxed up to 6 Å on each side of the interface, and the same atoms of each slab alone, for up to three pairs of endings. The values are those of the pair with the highest work of separation less the cost of its two cuts, which is the potential's less what the bare slabs gain in DFT. Band edges are those of the unstrained bulk crystals in HSE06, plus any spin–orbit shift from r²SCAN in VASP, lined up by the atoms' potentials in each slab's middle, and followed to the interface along any field there.", "check_against_measurements": {"summary": "The barriers were compared with published measurements on 249 pairs, whatever face was measured and with a pair's two barriers related by its measured gap, and were 0.45 eV off for electrons and 0.53 for holes (root mean square), with the largest misses on wide gaps. Their differences between two substrates under one metal beat predicting none, though for electrons only narrowly without the gaps of over 5 eV, but those between two metals on one substrate didn't: they were 0.44 eV off against 0.38, though 70% of those measured at 0.2 eV or more had the right sign. The works were compared with those of 62 pairs, mostly from liquid drops on ceramics or glass and then raised by 28% (the median by which the solid metals' calculated surface energies exceed their liquids' measured surface tensions), and were 0.76 J/m² too high on average, most of all on nitrides, SiC and diamond, and their differences were worse than predicting none (1.04 against 0.54 J/m²). The dipole is unchecked. Where two metals' barriers were calculated to differ by 0.65 eV or more, the measured difference was typically a third of that, so a ranking of metals is the calculation's, and may not hold in real contacts. The 25 electron barriers that were calculated at 0.6 eV or less, with 1.5 eV or more for holes, were 0.5 eV too low on average. About a fifth of the library was added after this comparison: most of its magnets, ordered alloys and semimetals, every crystal of over 24 atoms, and those with Pr, Nd or a noble gas. Eleven electron barriers with those metals, seven of them Cr's, were then 0.77 eV off, or 0.43 without Cr on BN, which was 2.2 eV too low. Three more were stopped unfinished.", "properties": {"electron barrier": {"bar": "missed, with an error in a change of substrate of 0.63 eV, against a bar of 0.40 and 1.31 for predicting no change", "least_change_taken_as_resolved": "0.65 eV"}, "hole barrier": {"bar": "missed, with an error in a change of substrate of 0.80 eV, against a bar of 0.40 and 1.71 for predicting no change", "least_change_taken_as_resolved": "0.8 eV"}}, "failed": {"a barrier's change between two metals on one substrate": "an error of 0.44 eV, against a bar of 0.40 and 0.38 for predicting no change", "work of separation": "an error in a change of 1.04 J/m², against a bar of 0.45 and 0.54 for predicting no change"}}, "known_limit": "Against measurements of liquid metals on crystals with a gap, this method's works of separation did worse than predicting no change. They are those of ideal, clean faces, and can be many times the measured ones, above all on diamond, SiC and nitrides. Our DFT code often warns that a k-mesh, which is shifted off Γ, lacks the crystal's symmetry. For 107 bulk crystals with that warning, the HSE06 gaps were within 0.1 eV of VASP's. Its effect on the slabs is untested.", "warnings": ["Nothing tests how far the two crystals would react in time, or whether this interface could be grown. Other faces, endings or oxygen contents can give very different values."], "substrate": {"formula": "GaP", "space_group": "F-43m", "lattice_lengths_A": [5.434, 5.434, 5.434], "face": "(110)", "cells_in_the_ending": 1, "outer_planes_before_relaxing": "GaP, GaP at 1.9 Å", "on_the_relaxed_bare_face": "each element's outermost atom lies at a depth of 0.0 Å for P and 0.6 Å for Ga", "hse06_gap_eV": 2.21, "r2scan_rvv10_gap_without_spin_orbit_coupling_eV": 1.79, "spin_orbit_coupling_included": true, "bare_ionisation_energy_eV": 5.75, "bare_electron_affinity_eV": 3.53}, "film": {"formula": "MgAg", "space_group": "Pm-3m", "lattice_lengths_A": [3.286, 3.286, 3.286], "face": "(110)", "cells_in_the_ending": 1, "outer_planes_before_relaxing": "MgAg, MgAg at 2.3 Å", "on_the_relaxed_bare_face": "each element's outermost atom lies at a depth of 0.0 Å for Mg and 0.2 Å for Ag", "note": "The lattice lengths are the unstrained crystal's, and the bare levels the strained film's.", "bare_work_function_eV": 4.13}, "fit": "4 cells of MgAg(110) on 3 of GaP(110), with [001] along [1-1-2], in 62.6 Å² and 100 atoms; the film is strained by +1.3% and +1.3% in the plane and −0.7% along its normal", "values": {"electron_barrier_eV": 1.2, "hole_barrier_eV": 1.01, "work_of_separation_J_per_m2": 1.31, "shortest_distance_across_A": 2.57, "interface_dipole_eV": -0.61}, "standard_errors": {}, "definitions": {"electron_barrier_eV": "The substrate's conduction edge less the Fermi level.", "hole_barrier_eV": "The Fermi level less the substrate's valence edge.", "work_of_separation_J_per_m2": "The energy to part the interface into two relaxed slabs, with the film still strained.", "shortest_distance_across_A": "The shortest distance between an atom of the substrate and one of the film.", "interface_dipole_eV": "How far joining raises the film's levels against the substrate's, from where a common vacuum level puts them."}, "search": ["the learned potential PET-MAD, with D3's dispersion, relaxed 32 placings, and has a work of separation of 1.42 J/m² for this one", "GaP ends, before relaxing and in one cell of its face, in GaP, GaP at 1.9 Å", "MgAg ends, before relaxing and in one cell of its face, in MgAg, MgAg at 2.3 Å"], "other_endings": [], "bonding": "shortest distance across 2.57 Å (Ag–Ga, the film's atom first); contacts within 1.17 times their covalent radii and 0.7 Å of both atoms' shortest: Ag–Ga 4.8 per nm² at 2.57–2.90 Å, Mg–P 4.8 per nm² at 2.57–2.83 Å, Mg–Ga 3.2 per nm² at 2.63–2.81 Å, Ag–P 4.8 per nm² at 2.63–2.84 Å", "structure": {"cell_A": [[3.843, 5.434, 0.0], [-7.685, 5.434, 0.0], [0.0, 0.0, 43.2]], "symbols": "Ga P Ga P Ga P Ga P Ga P Ga P Ga P Ga P Ga P Ga P Ga P Ga P Ga P Ga P Ga P Ga P Ga P Ga P Ga P Ga P Ga P Ga P Ga P Ga P Ga P Ga P Ga P Ga P Ga P Ga P Mg Ag Mg Ag Mg Ag Mg Ag Mg Ag Mg Ag Mg Ag Mg Ag Mg Ag Mg Ag Mg Ag Mg Ag Mg Ag Mg Ag Mg Ag Mg Ag Mg Ag Mg Ag Mg Ag Mg Ag", "substrate_atoms": 60, "positions_from_the_learned_potential_A": [[-1.93, 7.77, 7.75], [-3.85, 6.64, 7.14], [-3.84, 5.44, 9.19], [-5.77, 4.08, 9.28], [-1.92, 8.14, 11.21], [-3.84, 6.77, 11.17], [-3.84, 5.43, 13.11], [-1.92, 9.51, 13.11], [-1.92, 8.15, 15.03], [-3.84, 6.79, 15.03], [-3.84, 5.43, 16.95], [-1.92, 9.51, 16.95], [-1.92, 8.15, 18.87], [-3.84, 6.79, 18.87], [-3.85, 5.44, 20.79], [-1.91, 9.49, 20.83], [-1.95, 8.18, 22.81], [-3.84, 6.77, 22.75], [-3.78, 5.42, 24.67], [-1.97, 9.49, 24.83], [-5.77, 7.77, 7.75], [-0.01, 1.2, 7.14], [-0.0, 0.0, 9.19], [1.92, 4.08, 9.28], [-5.76, 8.14, 11.21], [-0.0, 1.34, 11.17], [0.0, 0.0, 13.11], [1.92, 4.08, 13.11], [1.92, 2.72, 15.03], [0.0, 1.36, 15.03], [0.0, 0.0, 16.95], [1.92, 4.08, 16.95], [1.92, 2.72, 18.87], [0.0, 1.36, 18.87], [-3.83, 10.83, 20.74], [1.92, 4.08, 20.78], [-5.74, 8.14, 22.67], [0.01, 1.38, 22.59], [-0.09, 0.18, 24.54], [1.98, 4.02, 24.6], [-1.93, 2.34, 7.75], [-0.01, 6.64, 7.14], [-0.0, 5.44, 9.19], [-1.92, 4.08, 9.28], [-1.92, 2.7, 11.21], [-0.0, 6.77, 11.17], [0.0, 5.43, 13.11], [-1.92, 4.08, 13.11], [-1.92, 2.72, 15.03], [0.0, 6.79, 15.03], [0.0, 5.43, 16.95], [-1.92, 4.08, 16.95], [-1.92, 2.72, 18.87], [-0.0, 6.79, 18.87], [-0.01, 5.44, 20.79], [-1.93, 4.09, 20.78], [-1.93, 2.7, 22.64], [-0.03, 6.79, 22.74], [0.05, 5.38, 24.61], [-1.89, 3.88, 24.67], [-3.45, 2.54, 36.06], [-0.57, 2.54, 35.86], [-1.53, 1.18, 33.66], [-2.49, 3.9, 33.73], [-3.45, 2.54, 31.42], [-0.57, 2.54, 31.42], [-1.47, 1.22, 29.14], [-2.63, 3.83, 29.03], [-3.61, 2.59, 26.5], [-0.73, 2.19, 26.46], [-7.29, 5.26, 36.06], [-4.41, 5.26, 35.86], [-5.37, 3.9, 33.66], [-6.33, 6.62, 33.73], [-7.29, 5.26, 31.42], [-4.41, 5.26, 31.42], [-5.45, 3.87, 29.16], [-6.23, 6.67, 29.15], [-7.22, 5.2, 27.07], [-4.38, 5.47, 27.15], [-1.53, 5.26, 36.06], [1.35, 5.26, 35.86], [0.39, 3.9, 33.66], [-0.57, 6.62, 33.73], [-1.53, 5.26, 31.42], [1.35, 5.26, 31.42], [0.28, 3.86, 29.08], [-0.5, 6.7, 29.05], [-1.56, 5.24, 26.9], [1.3, 5.41, 26.97], [-5.37, 7.98, 36.06], [-2.49, 7.98, 35.86], [-3.45, 6.62, 33.66], [-4.41, 9.33, 33.73], [-5.37, 7.98, 31.42], [-2.49, 7.98, 31.42], [-3.35, 6.67, 29.23], [-4.57, 9.27, 29.06], [-5.54, 7.97, 26.68], [-2.63, 7.86, 26.77]], "relaxed_positions_A": [[-1.93, 7.77, 7.75], [-3.85, 6.64, 7.14], [-3.84, 5.44, 9.19], [-5.77, 4.08, 9.28], [-1.92, 8.14, 11.21], [-3.84, 6.77, 11.17], [-3.84, 5.43, 13.11], [-1.92, 9.51, 13.11], [-1.92, 8.15, 15.03], [-3.84, 6.79, 15.03], [-3.84, 5.43, 16.95], [-1.92, 9.51, 16.95], [-1.92, 8.15, 18.87], [-3.84, 6.79, 18.87], [-3.85, 5.43, 20.8], [-1.92, 9.49, 20.82], [-1.96, 8.18, 22.8], [-3.85, 6.76, 22.76], [-3.82, 5.42, 24.7], [-1.99, 9.47, 24.81], [-5.77, 7.77, 7.75], [-0.01, 1.2, 7.14], [-0.0, 0.0, 9.19], [1.92, 4.08, 9.28], [-5.76, 8.14, 11.21], [-0.0, 1.34, 11.17], [0.0, 0.0, 13.11], [1.92, 4.08, 13.11], [1.92, 2.72, 15.03], [0.0, 1.36, 15.03], [0.0, 0.0, 16.95], [1.92, 4.08, 16.95], [1.92, 2.72, 18.87], [0.0, 1.36, 18.87], [-3.83, 10.84, 20.76], [1.92, 4.08, 20.78], [-5.75, 8.15, 22.69], [0.01, 1.39, 22.62], [-0.09, 0.18, 24.58], [1.97, 4.05, 24.61], [-1.93, 2.34, 7.75], [-0.01, 6.64, 7.14], [-0.0, 5.44, 9.19], [-1.92, 4.08, 9.28], [-1.92, 2.7, 11.21], [-0.0, 6.77, 11.17], [0.0, 5.43, 13.11], [-1.92, 4.08, 13.11], [-1.92, 2.72, 15.03], [0.0, 6.79, 15.03], [0.0, 5.43, 16.95], [-1.92, 4.08, 16.95], [-1.92, 2.72, 18.87], [0.0, 6.79, 18.87], [-0.01, 5.44, 20.8], [-1.93, 4.09, 20.78], [-1.93, 2.69, 22.66], [-0.03, 6.8, 22.73], [0.03, 5.41, 24.62], [-1.91, 3.92, 24.66], [-3.42, 2.55, 36.14], [-0.54, 2.55, 35.95], [-1.5, 1.19, 33.75], [-2.46, 3.91, 33.82], [-3.42, 2.55, 31.51], [-0.54, 2.55, 31.51], [-1.45, 1.21, 29.2], [-2.61, 3.82, 29.07], [-3.62, 2.62, 26.51], [-0.75, 2.22, 26.53], [-7.27, 5.27, 36.14], [-4.38, 5.27, 35.95], [-5.34, 3.91, 33.75], [-6.3, 6.62, 33.82], [-7.26, 5.26, 31.51], [-4.38, 5.26, 31.51], [-5.42, 3.88, 29.19], [-6.19, 6.67, 29.21], [-7.2, 5.23, 27.11], [-4.36, 5.52, 27.2], [-1.5, 5.27, 36.14], [1.38, 5.27, 35.95], [0.42, 3.91, 33.75], [-0.54, 6.62, 33.82], [-1.5, 5.26, 31.51], [1.38, 5.26, 31.51], [0.3, 3.85, 29.13], [-0.47, 6.69, 29.11], [-1.56, 5.23, 26.94], [1.29, 5.41, 27.01], [-5.35, 7.99, 36.14], [-2.46, 7.98, 35.95], [-3.42, 6.62, 33.75], [-4.38, 9.34, 33.82], [-5.34, 7.98, 31.51], [-2.46, 7.98, 31.51], [-3.31, 6.68, 29.3], [-4.53, 9.26, 29.11], [-5.54, 8.0, 26.7], [-2.63, 7.9, 26.81]], "largest_force_eV_per_A": 0.013}, "run_times": ["structure search with the learned potential PET-MAD and D3 (100 atoms): 133 s on 16 vCPUs (AMD EPYC).", "r²SCAN+rVV10 potentials and edges of a bulk crystal in our DFT code (2 atoms): 3 s on 16 vCPUs (AMD EPYC).", "HSE06 band edges of a bulk crystal in our DFT code (2 atoms): 8 s on 16 vCPUs (Intel Xeon).", "r²SCAN+rVV10 relaxation of a slab in our DFT code, 3 runs (40 to 100 atoms): 21 to 167 s each on 16 vCPUs (AMD EPYC).", "r²SCAN+rVV10 single point of a slab in our DFT code, 3 runs (40 to 100 atoms): 39 to 162 s each on 16 vCPUs (AMD EPYC)."]}